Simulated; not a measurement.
{"formula": "Fr2NaNdBr6", "space_group": "Fm-3m", "property": "effective masses", "method": {"name": "r²SCAN+rVV10 without spin–orbit coupling or phonons, as the bare bands' conductivity masses, averaged over each edge's carriers at 300 K", "program": "Our DFT code and BoltzTraP2 26.3.1", "known_error": "We have no test with 4f electrons in the core, and in our tests against HSE06 with spin–orbit coupling, r²SCAN's mean masses were 8% off for the electrons of 12 semiconductors and 13% off for the holes of nine, which were mostly too light."}, "notes": ["The distance to the next band is the least at one k-point, among the states within 0.1 eV of the edge.", "Spin–orbit coupling on its heavy atoms can change the masses markedly.", "Real 4f levels, which are left out, can lie within the gap, and then take the place of a band edge.", "Spin–orbit coupling splits a degenerate valence top, and in our tests on nine cubic crystals made the holes' density-of-states mass 1.8 times lighter.", "The remaining notes are on the crystal's structure and ground state.", "Nearly all the compounds of Fr from which the hull is built are copies of like elements' compounds, so a missing competing phase is likelier than usual.", "Nd is calculated as trivalent, with its 4f electrons held in the core, so their moment and levels are left out. Its PAW file is pslibrary's, regenerated with an added f projector that was set by agreement with VASP.", "The gap in r²SCAN+rVV10 is usually too narrow, but the 4f levels that are left out, above all Pr's and Tb's, can really lie inside a wide gap, and make the real one narrower still.", "With spin–orbit coupling a gap in r²SCAN+rVV10 is usually too narrow, so it needn't be nearer the real one than the gap without.", "The ground state's values with spin–orbit coupling are our DFT code's without it, plus the changes that VASP finds in r²SCAN, since our DFT code can't add it with our PAW files that hold 4f electrons in the core."], "caution": "The crystal's structure or ground state is in some doubt; see the notes after the results.", "structure": {"cell": {"a": 11.417}, "sites": [["Fr", "8c", 0.25, 0.25, 0.25], ["Na", "4a", 0, 0, 0], ["Nd", "4b", 0.5, 0.5, 0.5], ["Br", "24e", 0.2494, 0, 0]], "relaxed_in": "r²SCAN+rVV10", "starting_structure": "a guess, made by putting other elements into another crystal's structure, with its cell estimated from like compounds, by learned potentials and a fit to DFT's volumes"}, "values": {"electron_mass_mₑ": 1.7, "electron_density_of_states_mass_mₑ": 4.2, "effective_density_of_conduction_states_at_300_K_per_cm3": 2.1e+20, "conduction_bottom_at": "Γ", "distance_to_the_next_conduction_band_eV": 0.0, "hole_mass_mₑ": 1.9, "hole_density_of_states_mass_mₑ": 7.6, "effective_density_of_valence_states_at_300_K_per_cm3": 5.3e+20, "valence_top_at": "Γ", "distance_to_the_next_valence_band_eV": 0.0}, "ground_state": {"method": "r²SCAN+rVV10", "program": "our DFT code", "energy_above_hull_meV_per_atom": 0, "magnetic_order_without_4f_moments": "none"}, "notes_on_the_results": {"notes": ["Three bands meet at the conduction bottom, to within 5 meV.", "Three bands meet at the valence top, to within 5 meV.", "The remaining notes are on the crystal's structure and ground state.", "The ground state's band edges weren't searched for again with spin–orbit coupling, so its gap with that may be too wide."]}, "run_times": {"this_property": ["Our DFT code, r²SCAN+rVV10 single point with band energies, 3 runs (10 atoms, 3×3×3 k-mesh): from 20 s (bands at 1 k-point) to 45 s (bands at 25 k-points) on 4 vCPUs (Intel Xeon), summing to 92 s.", "Our DFT code, r²SCAN+rVV10 single point with band energies, 4 runs (10 atoms, 3×3×3 k-mesh): from 10 s (bands at 57 k-points) to 41 s (bands at 320 k-points) on 16 vCPUs, summing to 1.9 min.", "BoltzTraP2, band interpolation and Boltzmann transport (10 atoms, 10 bands, 230 irreducible k-points): 7 s on 4 vCPUs (AMD EPYC).", "Together these used 37 vCPU-minutes."]}}